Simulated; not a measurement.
{"material": "Im-3m W(110) on Fd-3m Bi₂Sn₂O₇(110)", "family": "metals on semiconductors and insulators", "design": {"substrate": "Bi2Sn2O7", "film": "W", "fit": 1}, "method": "One abrupt interface between two stoichiometric slabs in vacuum, at 0 K, with the film strained to the substrate. Indices are on the axes of each space group's standard setting. Each crystal was relaxed beforehand in r²SCAN+rVV10 in VASP. The learned potential PET-MAD ranked its faces and endings, and with D3 chose the arrangement, and but for magnetic metals and some other magnets set the film's thinning and inner displacements and each slab's far face, which DFT holds as they are. r²SCAN+rVV10 in our DFT code (PAW, 480 eV, dipole correction) relaxed up to 6 Å on each side of the interface, and the same atoms of each slab alone, for up to three pairs of endings. The values are those of the pair with the highest work of separation less the cost of its two cuts, which is the potential's less what the bare slabs gain in DFT. Band edges are those of the unstrained bulk crystals in HSE06, plus any spin–orbit shift, lined up by the atoms' potentials in each slab's middle, and followed to the interface along any field there. The spin–orbit shifts of Bi₂Sn₂O₇ are HSE06's own, on that build. They're how far the whole zone's edges move, against the mean potential, when the coupling is turned on.", "check_against_measurements": {"summary": "The barriers were compared with published measurements on 249 pairs, whatever face was measured and with a pair's two barriers related by its measured gap, and were 0.45 eV off for electrons and 0.53 for holes (root mean square), with the largest misses on wide gaps. Their differences between two substrates under one metal beat predicting none, though for electrons only narrowly without the gaps of over 5 eV, but those between two metals on one substrate didn't: they were 0.44 eV off against 0.38, though 70% of those measured at 0.2 eV or more had the right sign. The works were compared with those of 62 pairs, mostly from liquid drops on ceramics or glass and then raised by 28% (the median by which the solid metals' calculated surface energies exceed their liquids' measured surface tensions), and were 0.76 J/m² too high on average, most of all on nitrides, SiC and diamond, and their differences were worse than predicting none (1.04 against 0.54 J/m²). The dipole is unchecked. Where two metals' barriers were calculated to differ by 0.65 eV or more, the measured difference was typically a third of that, so a ranking of metals is the calculation's, and may not hold in real contacts. The 25 electron barriers that were calculated at 0.6 eV or less, with 1.5 eV or more for holes, were 0.5 eV too low on average. About a fifth of the library was added after this comparison: most of its magnets, ordered alloys and semimetals, every crystal of over 24 atoms, and those with Pr, Nd or a noble gas. Eleven electron barriers with those metals, seven of them Cr's, were then 0.77 eV off, or 0.43 without Cr on BN, which was 2.2 eV too low. Three more were stopped unfinished.", "properties": {"electron barrier": {"bar": "missed, with an error in a change of substrate of 0.63 eV, against a bar of 0.40 and 1.31 for predicting no change", "least_change_taken_as_resolved": "0.65 eV"}, "hole barrier": {"bar": "missed, with an error in a change of substrate of 0.80 eV, against a bar of 0.40 and 1.71 for predicting no change", "least_change_taken_as_resolved": "0.8 eV"}}, "failed": {"a barrier's change between two metals on one substrate": "an error of 0.44 eV, against a bar of 0.40 and 0.38 for predicting no change", "work of separation": "an error in a change of 1.04 J/m², against a bar of 0.45 and 0.54 for predicting no change"}}, "known_limit": "Against measurements of liquid metals on crystals with a gap, this method's works of separation did worse than predicting no change. They are those of ideal, clean faces, and can be many times the measured ones, above all on diamond, SiC and nitrides. Our DFT code often warns that a k-mesh, which is shifted off Γ, lacks the crystal's symmetry. For 107 bulk crystals with that warning, the HSE06 gaps were within 0.1 eV of VASP's. Its effect on the slabs is untested.", "warnings": ["Nothing tests how far the two crystals would react in time, or whether this interface could be grown. Other faces, endings or oxygen contents can give very different values."], "caution": "Some of these results are doubtful; see the notes after them.", "substrate": {"formula": "Bi2Sn2O7", "space_group": "Fd-3m", "lattice_lengths_A": [10.61, 10.61, 10.61], "face": "(110)", "cells_in_the_ending": 1, "outer_planes_before_relaxing": "O₂, BiSn at 0.3 Å, O₂ at 0.7 Å, Bi₂Sn₂O₆ at 2.2 Å (the cut goes through a plane of O₄, and leaves it partly filled, with O₂)", "on_the_relaxed_bare_face": "each element's outermost atom lies at a depth of 0.0 Å for O, 0.4 Å for Bi and 0.6 Å for Sn", "hse06_gap_eV": 3.37, "r2scan_rvv10_gap_without_spin_orbit_coupling_eV": 3.09, "spin_orbit_coupling_included": true, "bare_ionisation_energy_eV": 7.22, "bare_electron_affinity_eV": 3.85}, "film": {"formula": "W", "space_group": "Im-3m", "lattice_lengths_A": [3.159, 3.159, 3.159], "face": "(110)", "cells_in_the_ending": 1, "outer_planes_before_relaxing": "W, W at 2.2 Å", "note": "The lattice lengths are the unstrained crystal's, and the bare levels the strained film's.", "bare_work_function_eV": 5.14}, "fit": "12 cells of W(110) on 1 of Bi₂Sn₂O₇(110), with [1-12] along [1-10], in 79.6 Å² and 182 atoms; the film is strained by −3.0% and −3.0% in the plane and +2.5% along its normal", "values": {"electron_barrier_eV": 0.68, "hole_barrier_eV": 2.7, "work_of_separation_J_per_m2": 2.17, "shortest_distance_across_A": 1.81, "interface_dipole_eV": 0.62}, "standard_errors": {}, "definitions": {"electron_barrier_eV": "The substrate's conduction edge less the Fermi level.", "hole_barrier_eV": "The Fermi level less the substrate's valence edge.", "work_of_separation_J_per_m2": "The energy to part the interface into two relaxed slabs, with the film still strained.", "shortest_distance_across_A": "The shortest distance between an atom of the substrate and one of the film.", "interface_dipole_eV": "How far joining raises the film's levels against the substrate's, from where a common vacuum level puts them."}, "search": ["the learned potential PET-MAD, with D3's dispersion, relaxed 32 placings, and has a work of separation of 1.97 J/m² for this one", "Bi₂Sn₂O₇ ends, before relaxing and in one cell of its face, in O₂, BiSn at 0.3 Å, O₂ at 0.7 Å, Bi₂Sn₂O₆ at 2.2 Å (the cut goes through a plane of O₄, and leaves it partly filled, with O₂)"], "other_endings": [], "bonding": "shortest distance across 1.81 Å (W–O, the film's atom first); contacts within 1.17 times their covalent radii and 0.7 Å of both atoms' shortest: W–O 10.0 per nm² at 1.81–2.08 Å, W–Sn 2.5 per nm² at 2.63–2.87 Å, W–Bi 3.8 per nm² at 2.85–2.93 Å", "structure": {"cell_A": [[7.503, 0.0, 0.0], [0.0, 10.61, 0.0], [0.0, 0.0, 46.08]], "symbols": "O O Bi Sn O O Bi Bi Sn Sn O O O O O O O O O O Bi Bi Sn Sn O O O O Bi Bi Sn Sn O O O O O O O O O O Bi Bi Sn Sn O O O O Bi Bi Sn Sn O O O O O O O O O O Bi Bi Sn Sn O O O O Bi Bi Sn Sn O O O O O O O O O O Bi Bi Sn Sn O O O O Bi Bi Sn Sn O O O O O O O O Bi Sn O O W W W W W W W W W W W W W W W W W W W W W W W W W W W W W W W W W W W W W W W W W W W W W W W W W W W W W W W W W W W W W W W W W W W W W W W W", "substrate_atoms": 110, "positions_from_the_learned_potential_A": [[5.67, 8.4, 6.68], [1.16, 7.92, 6.61], [3.98, 9.72, 7.0], [7.35, 9.35, 7.17], [1.33, 0.12, 7.36], [5.92, 0.25, 7.43], [1.62, 6.99, 8.44], [5.4, 6.33, 9.11], [1.73, 1.24, 8.97], [5.66, 1.37, 9.08], [3.43, 8.52, 8.67], [7.38, 5.56, 9.03], [7.47, 2.26, 8.99], [3.71, 0.93, 8.56], [0.13, 8.5, 9.0], [4.08, 4.67, 8.89], [1.6, 10.59, 10.54], [2.17, 2.69, 10.36], [5.25, 2.57, 10.61], [5.96, 10.57, 10.47], [0.25, 4.08, 10.7], [3.64, 9.12, 10.9], [7.49, 9.26, 10.88], [3.76, 3.96, 10.77], [5.96, 7.95, 11.19], [5.23, 5.38, 11.15], [2.2, 5.23, 11.22], [1.6, 8.02, 11.22], [5.63, 1.33, 12.71], [1.88, 1.33, 12.71], [5.63, 6.63, 12.71], [1.88, 6.63, 12.71], [0.0, 2.65, 12.71], [3.75, 0.0, 12.71], [3.75, 7.49, 12.71], [0.0, 5.77, 12.71], [3.75, 3.12, 12.71], [0.0, 10.15, 12.71], [5.3, 5.31, 14.26], [5.95, 7.96, 14.26], [1.55, 7.96, 14.26], [2.2, 5.31, 14.26], [3.75, 9.28, 14.59], [0.0, 3.98, 14.59], [3.75, 3.98, 14.59], [0.0, 9.28, 14.59], [2.2, 2.65, 14.91], [1.55, 0.0, 14.91], [5.95, 0.0, 14.91], [5.3, 2.65, 14.91], [1.88, 6.63, 16.46], [5.63, 6.63, 16.46], [1.88, 1.33, 16.46], [5.63, 1.33, 16.46], [3.75, 7.96, 16.46], [0.0, 5.31, 16.46], [0.0, 2.19, 16.46], [3.75, 0.46, 16.46], [0.0, 8.42, 16.46], [3.75, 4.84, 16.46], [1.55, 0.0, 18.01], [2.2, 2.65, 18.01], [5.3, 2.65, 18.01], [5.95, 0.0, 18.01], [0.0, 3.98, 18.34], [3.75, 9.28, 18.34], [0.0, 9.28, 18.34], [3.75, 3.98, 18.34], [5.95, 7.96, 18.67], [5.3, 5.31, 18.67], [2.2, 5.31, 18.67], [1.55, 7.96, 18.67], [5.74, 1.21, 20.06], [2.04, 1.45, 20.05], [5.66, 6.64, 20.19], [1.86, 6.6, 20.2], [0.09, 2.51, 20.05], [3.82, 10.53, 20.2], [3.77, 7.47, 20.29], [7.49, 5.78, 20.18], [3.66, 3.13, 20.21], [7.27, 10.09, 20.33], [5.24, 5.32, 21.78], [6.05, 7.81, 21.9], [1.53, 8.14, 21.5], [2.18, 5.2, 21.65], [3.46, 9.01, 22.04], [0.24, 3.95, 22.13], [3.73, 3.95, 22.12], [7.48, 9.26, 22.23], [2.16, 2.65, 22.43], [1.6, 10.48, 22.66], [6.03, 10.36, 23.13], [5.24, 2.61, 22.38], [2.11, 6.11, 24.52], [5.57, 6.4, 23.65], [1.8, 1.35, 23.97], [5.6, 1.49, 23.97], [3.52, 7.32, 23.4], [0.25, 5.37, 23.72], [0.01, 2.28, 23.87], [3.67, 1.2, 24.56], [0.4, 8.28, 24.04], [3.73, 4.71, 24.03], [1.13, 0.42, 25.76], [5.97, 1.51, 25.97], [4.3, 8.98, 25.86], [7.47, 9.09, 25.76], [6.87, 5.5, 26.86], [1.94, 4.52, 26.87], [7.31, 5.0, 39.47], [6.06, 4.12, 37.26], [7.31, 5.0, 34.98], [6.06, 4.11, 32.69], [7.31, 5.0, 30.37], [6.08, 4.13, 28.12], [7.31, 7.65, 39.47], [6.06, 6.77, 37.26], [7.31, 7.65, 34.98], [6.05, 6.76, 32.69], [7.3, 7.65, 30.43], [5.97, 6.8, 28.18], [2.31, 6.77, 39.47], [1.06, 5.88, 37.26], [2.3, 6.77, 34.98], [1.05, 5.87, 32.69], [2.3, 6.75, 30.45], [1.0, 5.93, 28.1], [4.81, 5.88, 39.47], [3.56, 5.0, 37.26], [4.8, 5.88, 34.98], [3.55, 4.99, 32.7], [4.81, 5.88, 30.42], [3.53, 4.95, 28.14], [7.31, 10.3, 39.47], [6.06, 9.42, 37.26], [7.31, 10.3, 34.98], [6.06, 9.42, 32.7], [7.32, 10.33, 30.38], [6.07, 9.41, 28.19], [2.31, 9.42, 39.47], [1.06, 8.54, 37.26], [2.3, 9.42, 34.98], [1.05, 8.54, 32.7], [2.3, 9.43, 30.44], [1.07, 8.5, 28.23], [4.81, 8.54, 39.47], [3.56, 7.65, 37.26], [4.8, 8.53, 34.98], [3.55, 7.65, 32.7], [4.81, 8.54, 30.45], [3.51, 7.6, 28.22], [7.31, 2.35, 39.47], [6.06, 1.46, 37.26], [7.31, 2.35, 34.98], [6.06, 1.46, 32.69], [7.32, 2.33, 30.36], [6.08, 1.49, 27.77], [2.31, 1.46, 39.47], [1.06, 0.58, 37.26], [2.3, 1.46, 34.98], [1.06, 0.58, 32.69], [2.31, 1.46, 30.42], [1.17, 0.59, 27.68], [4.81, 0.58, 39.47], [3.56, 10.3, 37.26], [4.8, 0.58, 34.98], [3.56, 10.31, 32.7], [4.84, 0.58, 30.43], [3.59, 10.31, 28.26], [2.31, 4.11, 39.47], [1.06, 3.23, 37.26], [2.3, 4.11, 34.98], [1.05, 3.23, 32.68], [2.3, 4.12, 30.39], [1.12, 3.13, 28.14], [4.81, 3.23, 39.47], [3.56, 2.35, 37.26], [4.8, 3.23, 34.98], [3.55, 2.35, 32.69], [4.82, 3.22, 30.4], [3.6, 2.28, 28.26]], "relaxed_positions_A": [[5.67, 8.4, 6.68], [1.16, 7.92, 6.61], [3.98, 9.72, 7.0], [7.35, 9.35, 7.17], [1.33, 0.12, 7.36], [5.92, 0.25, 7.43], [1.62, 6.99, 8.44], [5.4, 6.33, 9.11], [1.73, 1.24, 8.97], [5.66, 1.37, 9.08], [3.43, 8.52, 8.67], [7.38, 5.56, 9.03], [7.47, 2.26, 8.99], [3.71, 0.93, 8.56], [0.13, 8.5, 9.0], [4.08, 4.67, 8.89], [1.6, 10.59, 10.54], [2.17, 2.69, 10.36], [5.25, 2.57, 10.61], [5.96, 10.57, 10.47], [0.25, 4.08, 10.7], [3.64, 9.12, 10.9], [7.49, 9.26, 10.88], [3.76, 3.96, 10.77], [5.96, 7.95, 11.19], [5.23, 5.38, 11.15], [2.2, 5.23, 11.22], [1.6, 8.02, 11.22], [5.63, 1.33, 12.71], [1.88, 1.33, 12.71], [5.63, 6.63, 12.71], [1.88, 6.63, 12.71], [0.0, 2.65, 12.71], [3.75, 0.0, 12.71], [3.75, 7.49, 12.71], [0.0, 5.77, 12.71], [3.75, 3.12, 12.71], [0.0, 10.15, 12.71], [5.3, 5.31, 14.26], [5.95, 7.96, 14.26], [1.55, 7.96, 14.26], [2.2, 5.31, 14.26], [3.75, 9.28, 14.59], [0.0, 3.98, 14.59], [3.75, 3.98, 14.59], [0.0, 9.28, 14.59], [2.2, 2.65, 14.91], [1.55, 0.0, 14.91], [5.95, 0.0, 14.91], [5.3, 2.65, 14.91], [1.88, 6.63, 16.46], [5.63, 6.63, 16.46], [1.88, 1.33, 16.46], [5.63, 1.33, 16.46], [3.75, 7.96, 16.46], [0.0, 5.31, 16.46], [0.0, 2.19, 16.46], [3.75, 0.46, 16.46], [0.0, 8.42, 16.46], [3.75, 4.84, 16.46], [1.55, 0.0, 18.01], [2.2, 2.65, 18.01], [5.3, 2.65, 18.01], [5.95, 0.0, 18.01], [0.0, 3.98, 18.34], [3.75, 9.28, 18.34], [0.0, 9.28, 18.34], [3.75, 3.98, 18.34], [5.95, 7.96, 18.67], [5.3, 5.31, 18.67], [2.2, 5.31, 18.67], [1.55, 7.96, 18.67], [5.77, 1.15, 20.23], [2.08, 1.5, 20.1], [5.63, 6.63, 20.2], [1.85, 6.61, 20.2], [0.12, 2.54, 20.09], [3.86, 10.52, 20.22], [3.75, 7.48, 20.27], [7.48, 5.79, 20.16], [3.68, 3.15, 20.21], [7.34, 10.1, 20.28], [5.25, 5.37, 21.81], [6.05, 7.86, 21.85], [1.51, 8.13, 21.53], [2.18, 5.2, 21.62], [3.44, 8.99, 22.1], [0.2, 3.96, 22.12], [3.73, 4.0, 22.13], [7.48, 9.31, 22.18], [2.21, 2.58, 22.34], [1.6, 10.41, 22.78], [6.03, 10.68, 22.61], [5.31, 2.77, 22.43], [2.18, 6.07, 24.56], [5.79, 6.59, 23.67], [1.87, 1.39, 23.97], [5.66, 1.54, 23.93], [3.53, 7.28, 23.4], [0.25, 5.49, 23.66], [0.08, 2.31, 23.83], [3.76, 1.05, 24.39], [-0.04, 8.38, 24.02], [3.5, 4.51, 24.08], [1.2, 0.55, 25.77], [5.97, 1.75, 25.93], [4.55, 9.06, 25.82], [7.74, 9.17, 25.82], [6.99, 5.69, 26.85], [2.03, 4.71, 26.86], [7.41, 5.2, 39.45], [6.16, 4.31, 37.24], [7.41, 5.2, 34.96], [6.16, 4.31, 32.67], [7.4, 5.19, 30.34], [6.15, 4.3, 28.09], [7.41, 7.85, 39.45], [6.16, 6.97, 37.24], [7.41, 7.85, 34.96], [6.15, 6.96, 32.68], [7.39, 7.84, 30.41], [6.09, 6.98, 28.16], [2.41, 6.97, 39.45], [1.16, 6.08, 37.24], [2.4, 6.96, 34.96], [1.15, 6.07, 32.68], [2.4, 6.96, 30.43], [1.1, 6.11, 28.08], [4.91, 6.08, 39.45], [3.66, 5.2, 37.24], [4.9, 6.08, 34.96], [3.66, 5.19, 32.69], [4.91, 6.07, 30.39], [3.62, 5.17, 28.11], [7.41, 10.5, 39.45], [6.16, 9.62, 37.24], [7.41, 10.5, 34.96], [6.16, 9.62, 32.69], [7.41, 10.53, 30.36], [6.16, 9.6, 28.19], [2.41, 9.62, 39.45], [1.16, 8.73, 37.24], [2.4, 9.62, 34.96], [1.15, 8.74, 32.69], [2.4, 9.64, 30.41], [1.16, 8.69, 28.24], [4.91, 8.73, 39.45], [3.66, 7.85, 37.24], [4.9, 8.73, 34.96], [3.65, 7.85, 32.69], [4.9, 8.73, 30.43], [3.62, 7.79, 28.19], [7.41, 2.54, 39.45], [6.16, 1.66, 37.24], [7.41, 2.54, 34.96], [6.16, 1.66, 32.68], [7.42, 2.52, 30.34], [6.18, 1.67, 27.72], [2.41, 1.66, 39.45], [1.16, 0.78, 37.24], [2.4, 1.66, 34.96], [1.15, 0.78, 32.67], [2.4, 1.66, 30.38], [1.24, 0.79, 27.77], [4.91, 0.78, 39.45], [3.66, 10.5, 37.24], [4.9, 0.77, 34.96], [3.65, 10.51, 32.69], [4.92, 0.77, 30.39], [3.67, 10.5, 28.2], [2.41, 4.31, 39.45], [1.16, 3.43, 37.24], [2.4, 4.31, 34.96], [1.15, 3.43, 32.67], [2.41, 4.32, 30.35], [1.2, 3.33, 28.12], [4.91, 3.43, 39.45], [3.66, 2.54, 37.24], [4.9, 3.43, 34.96], [3.65, 2.55, 32.67], [4.93, 3.41, 30.38], [3.72, 2.47, 28.21]], "largest_force_eV_per_A": 0.076}, "notes_on_the_results": {"warnings": ["Bi₂Sn₂O₇'s bare levels, and so the dipole, are those of its partly filled plane, and may be far from a real surface's. So may the line-up, where the crystals hardly bond.", "The joined cell has rearranged, moving an atom of O in Bi₂Sn₂O₇ by 3.4 Å, and another search could end elsewhere.", "The crystals have begun to react or mix, and the values include that. These atoms have lost at least half of their shortest bonds to their own crystal, and are bonded to the other: 3 O of Bi₂Sn₂O₇ (from Sn to W), 1 Bi of Bi₂Sn₂O₇ (from O to W) and 1 Sn of Bi₂Sn₂O₇ (from O to W).", "The comparison with measurements had no search of the whole zone, and took every spin–orbit shift from r²SCAN, so it doesn't test how the edges of Bi₂Sn₂O₇ are found here."]}, "run_times": ["structure search with the learned potential PET-MAD and D3 (182 atoms): 994 s on 16 vCPUs (AMD EPYC).", "r²SCAN+rVV10 potentials and edges of a bulk crystal in our DFT code (22 atoms): 18 s on 16 vCPUs (AMD EPYC).", "HSE06 band edges of a bulk crystal in our DFT code (22 atoms): 12 s on 60 vCPUs (AMD EPYC).", "r²SCAN+rVV10 relaxation of a slab in our DFT code, 4 runs (72 to 182 atoms): 72 to 2,633 s each on 16 vCPUs (Intel Xeon).", "r²SCAN+rVV10 single point of a slab in our DFT code (182 atoms): 424 s on 60 vCPUs (Intel Xeon).", "r²SCAN+rVV10 single point of a slab in our DFT code, 2 runs (72 to 110 atoms): 40 to 281 s each on 16 vCPUs (Intel Xeon).", "HSE06 band edges of Bi₂Sn₂O₇, at listed points and over the zone, in our DFT code (22 atoms): 24 s on 16 vCPUs (AMD EPYC).", "HSE06 band edges of Bi₂Sn₂O₇ over the zone, without and with spin–orbit coupling, each started from r²SCAN, in our DFT code (22 atoms): 488 s on 16 vCPUs (Intel Xeon)."]}